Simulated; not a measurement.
{"formula": "Ti3Se", "space_group": "I-4", "property": "Bader charges", "method": {"name": "r²SCAN, with Bader's analysis of the density", "program": "our DFT code", "known_error": "In our tests on over 100 crystals, our DFT code's and VASP's mean charges of an element differed by 0.01 e in the median, and by about 0.3 e at most, in perchlorates, where our DFT code's match a calculation with all the electrons."}, "notes": ["Sites are numbered by element in the order of the structure's list, and are given only where an element's atoms differ by 0.05 e or more.", "A Bader charge is not an oxidation state: in a salt it's usually smaller, and in an alloy it also counts how the atoms share the space.", "Our own script averages the atoms' charges, and gives any maximum of the density on a bond between two like atoms of a non-metal or metalloid to those atoms.", "Electrons between the atoms, as in an electride, count as an atom's unless the density has a maximum there."], "structure": {"cell": {"a": 10.165, "c": 5.027}, "sites": [["Ti", "8g", 0.0205, 0.1408, 0.2294], ["Ti", "8g", 0.0827, 0.603, 0.035], ["Ti", "8g", 0.183, 0.7171, 0.4937], ["Se", "8g", 0.0357, 0.2106, 0.7271]], "relaxed_in": "r²SCAN", "starting_structure": "a guess, made by putting other elements into a known structure and scaling its cell"}, "values": {"mean_charges_e": {"Ti": 0.59, "Se": -1.77}, "charges_of_unlike_sites_e": {"Ti1": 0.8, "Ti2": 0.48, "Ti3": 0.49}, "mean_basin_volumes_Å3": {"Ti": 14.2, "Se": 22.4}}, "ground_state": {"method": "r²SCAN", "program": "our DFT code", "energy_above_hull_meV_per_atom": 0, "magnetic_order": "none"}, "run_times": {"this_property": ["Our DFT code, r²SCAN single point with Bader charges (16 atoms, 375 k-points): 40 s on 16 vCPUs (AMD EPYC)."]}}